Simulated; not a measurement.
{"material": "Fm-3m TiC(100) on P4/nmm BaZrN₂(001)", "family": "metals on semiconductors and insulators", "design": {"substrate": "BaZrN2", "film": "TiC", "fit": 1}, "method": "One abrupt interface between two stoichiometric slabs in vacuum, at 0 K, with the film strained to the substrate. Indices are on the axes of each space group's standard setting. Each crystal was relaxed beforehand in r²SCAN+rVV10 in VASP. The learned potential PET-MAD ranked its faces and endings, and with D3 chose the arrangement, and but for magnetic metals and some other magnets set the film's thinning and inner displacements and each slab's far face, which DFT holds as they are. r²SCAN+rVV10 in our DFT code (PAW, 480 eV, dipole correction) relaxed up to 6 Å on each side of the interface, and the same atoms of each slab alone, for up to three pairs of endings. The values are those of the pair with the highest work of separation less the cost of its two cuts, which is the potential's less what the bare slabs gain in DFT. Band edges are those of the unstrained bulk crystals in HSE06, plus any spin–orbit shift from r²SCAN in VASP, lined up by the atoms' potentials in each slab's middle, and followed to the interface along any field there.", "check_against_measurements": {"summary": "The barriers were compared with published measurements on 249 pairs, whatever face was measured and with a pair's two barriers related by its measured gap, and were 0.45 eV off for electrons and 0.53 for holes (root mean square), with the largest misses on wide gaps. Their differences between two substrates under one metal beat predicting none, though for electrons only narrowly without the gaps of over 5 eV, but those between two metals on one substrate didn't: they were 0.44 eV off against 0.38, though 70% of those measured at 0.2 eV or more had the right sign. The works were compared with those of 62 pairs, mostly from liquid drops on ceramics or glass and then raised by 28% (the median by which the solid metals' calculated surface energies exceed their liquids' measured surface tensions), and were 0.76 J/m² too high on average, most of all on nitrides, SiC and diamond, and their differences were worse than predicting none (1.04 against 0.54 J/m²). The dipole is unchecked. Where two metals' barriers were calculated to differ by 0.65 eV or more, the measured difference was typically a third of that, so a ranking of metals is the calculation's, and may not hold in real contacts. The 25 electron barriers that were calculated at 0.6 eV or less, with 1.5 eV or more for holes, were 0.5 eV too low on average. About a fifth of the library was added after this comparison: most of its magnets, ordered alloys and semimetals, every crystal of over 24 atoms, and those with Pr, Nd or a noble gas. Eleven electron barriers with those metals, seven of them Cr's, were then 0.77 eV off, or 0.43 without Cr on BN, which was 2.2 eV too low. Three more were stopped unfinished.", "properties": {"electron barrier": {"bar": "missed, with an error in a change of substrate of 0.63 eV, against a bar of 0.40 and 1.31 for predicting no change", "least_change_taken_as_resolved": "0.65 eV"}, "hole barrier": {"bar": "missed, with an error in a change of substrate of 0.80 eV, against a bar of 0.40 and 1.71 for predicting no change", "least_change_taken_as_resolved": "0.8 eV"}}, "failed": {"a barrier's change between two metals on one substrate": "an error of 0.44 eV, against a bar of 0.40 and 0.38 for predicting no change", "work of separation": "an error in a change of 1.04 J/m², against a bar of 0.45 and 0.54 for predicting no change"}}, "warnings": ["Nothing tests how far the two crystals would react in time, or whether this interface could be grown. Other faces, endings or oxygen contents can give very different values."], "caution": "Some of these results are doubtful; see the notes after them.", "substrate": {"formula": "BaZrN2", "space_group": "P4/nmm", "lattice_lengths_A": [4.163, 4.163, 8.362], "face": "(001)", "cells_in_the_ending": 1, "outer_planes_before_relaxing": "BaN, Zr at 2.2 Å, N₂ at 2.9 Å", "on_the_relaxed_bare_face": "each element's outermost atom lies at a depth of 0.0 Å for Ba, 0.3 Å for N and 2.2 Å for Zr", "hse06_gap_eV": 1.98, "r2scan_rvv10_gap_without_spin_orbit_coupling_eV": 1.43, "spin_orbit_coupling_included": true, "bare_ionisation_energy_eV": 2.73, "bare_electron_affinity_eV": 0.74}, "film": {"formula": "TiC", "space_group": "Fm-3m", "lattice_lengths_A": [4.326, 4.326, 4.326], "face": "(100)", "cells_in_the_ending": 1, "outer_planes_before_relaxing": "TiC, TiC at 2.2 Å", "on_the_relaxed_bare_face": "each element's outermost atom lies at a depth of 0.0 Å for C and 0.1 Å for Ti", "note": "The lattice lengths are the unstrained crystal's, and the bare levels the strained film's.", "bare_work_function_eV": 4.59}, "fit": "2 cells of TiC(100) on 1 of BaZrN₂(001), with [010] along [100], in 17.3 Å² and 48 atoms; the film is strained by −3.8% and −3.8% in the plane and +1.9% along its normal", "values": {"electron_barrier_eV": 0.1, "hole_barrier_eV": 1.88, "work_of_separation_J_per_m2": 1.08, "shortest_distance_across_A": 2.18, "interface_dipole_eV": 3.75}, "standard_errors": {"electron_barrier_eV": 0.2, "hole_barrier_eV": 0.2, "interface_dipole_eV": 0.2}, "definitions": {"electron_barrier_eV": "The substrate's conduction edge less the Fermi level.", "hole_barrier_eV": "The Fermi level less the substrate's valence edge.", "work_of_separation_J_per_m2": "The energy to part the interface into two relaxed slabs, with the film still strained.", "shortest_distance_across_A": "The shortest distance between an atom of the substrate and one of the film.", "interface_dipole_eV": "How far joining raises the film's levels against the substrate's, from where a common vacuum level puts them.", "standard_errors": "Rough allowances for tied endings, a field in a slab, charge in r²SCAN's bands or a semimetal's gap on the k-mesh. They aren't statistical, and leave out the method's own error."}, "search": ["the learned potential PET-MAD, with D3's dispersion, relaxed 32 placings, and has a work of separation of 1.28 J/m² for this one", "BaZrN₂ ends, before relaxing and in one cell of its face, in BaN, Zr at 2.2 Å, N₂ at 2.9 Å", "TiC ends, before relaxing and in one cell of its face, in TiC, TiC at 2.2 Å"], "other_endings": [], "bonding": "shortest distance across 2.18 Å (Ti–N, the film's atom first); contacts within 1.17 times their covalent radii and 0.7 Å of both atoms' shortest: Ti–N 5.8 per nm² at 2.18 Å, Ti–Ba 5.8 per nm² at 2.83 Å, C–Ba 23.1 per nm² at 3.23 Å", "structure": {"cell_A": [[4.163, 0.0, 0.0], [0.0, 4.163, 0.0], [0.0, 0.0, 50.4]], "symbols": "Ba N Zr N N Zr N Ba Ba N Zr N N Zr N Ba Ba N Zr N N Zr N Ba Ti C Ti C Ti C Ti C Ti C Ti C Ti C Ti C Ti C Ti C Ti C Ti C", "substrate_atoms": 24, "positions_from_the_learned_potential_A": [[0.01, 2.08, 7.16], [2.08, 4.16, 7.51], [2.08, 4.16, 9.48], [0.0, 4.16, 10.22], [2.08, 2.08, 10.22], [4.16, 2.08, 10.94], [0.0, 2.08, 12.93], [2.08, 0.0, 13.11], [0.0, 2.08, 15.66], [2.08, 0.0, 15.84], [2.08, 0.0, 17.83], [0.0, 0.0, 18.57], [2.08, 2.08, 18.57], [0.0, 2.08, 19.3], [0.0, 2.08, 21.29], [2.08, 0.0, 21.47], [0.0, 2.08, 24.02], [2.08, 0.0, 24.2], [2.08, 0.0, 26.19], [0.0, 0.0, 26.94], [2.08, 2.08, 26.94], [0.0, 2.09, 27.67], [0.01, 2.09, 29.65], [2.08, 0.0, 29.65], [0.01, 0.01, 43.12], [0.01, 2.09, 43.24], [0.01, 2.09, 40.99], [0.0, 0.01, 41.01], [0.0, 0.01, 38.81], [0.01, 2.09, 38.83], [0.01, 2.09, 36.61], [0.0, 0.01, 36.61], [0.0, 0.01, 34.42], [0.01, 2.09, 34.45], [0.01, 2.09, 31.84], [0.01, 0.01, 32.13], [2.09, 2.09, 43.12], [2.09, 0.01, 43.24], [2.09, 0.01, 40.99], [2.09, 2.09, 41.01], [2.09, 2.09, 38.81], [2.09, 0.01, 38.83], [2.09, 0.01, 36.63], [2.09, 2.09, 36.61], [2.09, 2.09, 34.42], [2.09, 0.01, 34.43], [2.09, 0.01, 32.43], [2.09, 2.09, 32.13]], "relaxed_positions_A": [[0.01, 2.08, 7.16], [2.08, 4.16, 7.51], [2.08, 4.16, 9.48], [0.0, 4.16, 10.22], [2.08, 2.08, 10.22], [4.16, 2.08, 10.94], [0.0, 2.08, 12.93], [2.08, 0.0, 13.11], [0.0, 2.08, 15.66], [2.08, 0.0, 15.84], [2.08, 0.0, 17.83], [0.0, 0.0, 18.57], [2.08, 2.08, 18.57], [0.0, 2.08, 19.3], [0.0, 2.08, 21.29], [2.08, 0.0, 21.47], [0.0, 2.08, 24.02], [2.08, 0.0, 24.2], [2.08, 0.0, 26.18], [0.0, 0.0, 26.93], [2.08, 2.08, 26.93], [0.0, 2.08, 27.67], [0.0, 2.08, 29.66], [2.08, 0.0, 29.66], [0.0, 0.0, 43.22], [0.0, 2.08, 43.34], [0.0, 2.08, 41.09], [0.0, 0.0, 41.12], [0.0, 0.0, 38.91], [0.0, 2.08, 38.93], [0.0, 2.08, 36.71], [0.0, 0.0, 36.7], [0.0, 0.0, 34.56], [0.0, 2.08, 34.53], [0.0, 2.08, 31.84], [0.0, 0.0, 32.13], [2.08, 2.08, 43.22], [2.08, 0.0, 43.34], [2.08, 0.0, 41.09], [2.08, 2.08, 41.12], [2.08, 2.08, 38.91], [2.08, 0.0, 38.93], [2.08, 0.0, 36.76], [2.08, 2.08, 36.7], [2.08, 2.08, 34.56], [2.08, 0.0, 34.49], [2.08, 0.0, 32.49], [2.08, 2.08, 32.13]], "largest_force_eV_per_A": 0.061}, "notes_on_the_results": {"known_limit": "Against measurements of liquid metals on crystals with a gap, this method's works of separation did worse than predicting no change. They are those of ideal, clean faces, and can be many times the measured ones, above all on diamond, SiC and nitrides. ", "warnings": ["The Fermi level has reached r²SCAN's own conduction band, whose carriers hold it back, so the barriers are less sure. The edges are read just behind the relaxed atoms."]}, "run_times": ["structure search with the learned potential PET-MAD and D3 (48 atoms): 85 s on 16 vCPUs (Intel Xeon).", "r²SCAN+rVV10 potentials and edges of a bulk crystal in our DFT code (8 atoms): 4 s on 16 vCPUs (AMD EPYC).", "HSE06 band edges of a bulk crystal in our DFT code (8 atoms): 23 s on 16 vCPUs (AMD EPYC).", "r²SCAN+rVV10 relaxation of a slab in our DFT code (48 atoms): 859 s on 16 vCPUs (AMD EPYC).", "r²SCAN+rVV10 single point of a slab in our DFT code (48 atoms): 391 s on 16 vCPUs (AMD EPYC).", "r²SCAN+rVV10 relaxation of a slab in our DFT code, 2 runs (24 atoms): 30 to 56 s each on 16 vCPUs (AMD EPYC).", "r²SCAN+rVV10 single point of a slab in our DFT code, 2 runs (24 atoms): 14 to 28 s each on 16 vCPUs (AMD EPYC)."]}